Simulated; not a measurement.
{"material": "Pn-3m Cu₂O(110) on Fddd Sc₂Se₃(001)", "family": "junctions of semiconductors and insulators", "design": {"substrate": "Sc2Se3", "film": "Cu2O", "fit": 1}, "method": "One abrupt interface between two stoichiometric slabs in vacuum, at 0 K, with the film strained to the substrate. Indices are on the axes of each space group's standard setting. Each crystal was relaxed beforehand in r²SCAN+rVV10 in VASP. The learned potential PET-MAD ranked its faces and endings, and with D3 chose the arrangement, and but for magnetic metals and some other magnets set the film's thinning and inner displacements and each slab's far face, which DFT holds as they are. r²SCAN+rVV10 in our DFT code (PAW, 480 eV, dipole correction) relaxed up to 6 Å on each side of the interface, and the same atoms of each slab alone, for up to three pairs of endings. The values are those of the pair with the highest work of separation less the cost of its two cuts, which is the potential's less what the bare slabs gain in DFT. Band edges are those of the unstrained bulk crystals in HSE06, plus any spin–orbit shift from r²SCAN in VASP, lined up by the atoms' potentials in each slab's middle, and followed to the interface along any field there.", "check_against_measurements": {"summary": "The valence offsets were compared with published measurements on 103 pairs, whatever face was measured, and the conduction offsets on 40, many of them derived from measured gaps. They were 0.91 and 0.93 eV off (root mean square). Half of the valence offsets were within 0.38 eV, but 19 missed by over 1 eV, and the worst by 3.9 eV. Sorted afterwards, those with a face that is said to be made neutral by a partly filled plane, or with a warning of a field, did no better than predicting no change, and those with a gap of over 6 eV were about 1.2 eV off. The work and the dipole are unchecked. About a fifth of the library was added after this comparison: most of its magnets, ordered alloys and semimetals, every crystal of over 24 atoms, and those with Pr, Nd or a noble gas.", "properties": {"valence offset": {"bar": "missed, with a mean error in a change of 0.92 eV, against a bar of 0.35 and 1.76 for predicting no change", "least_change_taken_as_resolved": "0.95 eV"}, "conduction offset": {"bar": "missed, with a mean error in a change of 0.70 eV, against a bar of 0.35 and 1.42 for predicting no change", "least_change_taken_as_resolved": "0.95 eV"}}}, "known_limit": "Our DFT code often warns that a k-mesh, which is shifted off Γ, lacks the crystal's symmetry. For 107 bulk crystals with that warning, the HSE06 gaps were within 0.1 eV of VASP's. Its effect on the slabs is untested.", "warnings": ["Nothing tests how far the two crystals would react in time, or whether this interface could be grown. Other faces, endings or oxygen contents can give very different values."], "caution": "Some of these results are doubtful; see the notes after them.", "substrate": {"formula": "Sc2Se3", "space_group": "Fddd", "lattice_lengths_A": [7.689, 10.84, 23.003], "face": "(001)", "cells_in_the_ending": 1, "outer_planes_before_relaxing": "ScSe₂, Sc₂Se₂ at 1.9 Å", "on_the_relaxed_bare_face": "each element's outermost atom lies at a depth of 0.0 Å for Se and 0.3 Å for Sc", "hse06_gap_eV": 1.25, "r2scan_rvv10_gap_without_spin_orbit_coupling_eV": 0.9, "spin_orbit_coupling_included": true, "bare_ionisation_energy_eV": 5.46, "bare_electron_affinity_eV": 4.21}, "film": {"formula": "Cu2O", "space_group": "Pn-3m", "lattice_lengths_A": [4.24, 4.24, 4.24], "face": "(110)", "cells_in_the_ending": 1, "outer_planes_before_relaxing": "Cu, Cu₂O₂ at 1.5 Å, Cu₂ at 3.0 Å (the cut goes through a plane of Cu₂, and leaves it partly filled, with Cu)", "on_the_relaxed_bare_face": "each element's outermost atom lies at a depth of 0.0 Å for Cu and 0.5 Å for O", "note": "The lattice lengths are the unstrained crystal's, and the bare levels the strained film's.", "hse06_gap_eV": 1.95, "r2scan_rvv10_gap_without_spin_orbit_coupling_eV": 0.79, "spin_orbit_coupling_included": true, "bare_ionisation_energy_eV": 5.3, "bare_electron_affinity_eV": 3.35}, "fit": "3 cells of Cu₂O(110) on 2 of Sc₂Se₃(001), with [1-11] along [100], in 83.3 Å² and 224 atoms; the film is strained by +4.7% and +4.4% in the plane and −7.8% along its normal", "values": {"valence_offset_eV": -0.16, "conduction_offset_eV": 0.54, "work_of_separation_J_per_m2": 1.31, "shortest_distance_across_A": 2.03, "interface_dipole_eV": -0.32, "alignment": "straddling (type I), with the lower conduction edge in Sc₂Se₃ and the higher valence edge in Sc₂Se₃"}, "standard_errors": {}, "definitions": {"valence_offset_eV": "The film's valence edge less the substrate's.", "conduction_offset_eV": "The film's conduction edge less the substrate's.", "work_of_separation_J_per_m2": "The energy to part the interface into two relaxed slabs, with the film still strained.", "shortest_distance_across_A": "The shortest distance between an atom of the substrate and one of the film.", "interface_dipole_eV": "How far joining raises the film's levels against the substrate's, from where a common vacuum level puts them."}, "search": ["the learned potential PET-MAD, with D3's dispersion, relaxed 32 placings, and has a work of separation of 1.40 J/m² for this one", "Sc₂Se₃ ends, before relaxing and in one cell of its face, in ScSe₂, Sc₂Se₂ at 1.9 Å", "Cu₂O ends, before relaxing and in one cell of its face, in Cu, Cu₂O₂ at 1.5 Å, Cu₂ at 3.0 Å (the cut goes through a plane of Cu₂, and leaves it partly filled, with Cu)"], "other_endings": [], "bonding": "shortest distance across 2.03 Å (O–Sc, the film's atom first); contacts within 1.17 times their covalent radii and 0.7 Å of both atoms' shortest: O–Sc 2.4 per nm² at 2.03–2.04 Å, Cu–Se 7.2 per nm² at 2.29–2.70 Å", "structure": {"cell_A": [[-4.448, 6.271, 0.0], [-8.842, -6.271, 0.0], [0.0, 0.0, 57.6]], "symbols": "Sc Se Se Sc Se Se Sc Se Se Sc Sc Se Se Sc Se Se Sc Se Se Sc Sc Se Se Sc Se Se Sc Se Se Sc Sc Se Se Sc Se Se Sc Se Se Sc Sc Se Se Sc Se Se Sc Se Se Sc Sc Se Se Sc Se Se Sc Se Se Sc Sc Se Se Sc Se Se Sc Se Se Sc Sc Se Se Sc Se Se Sc Se Se Sc Cu Cu Cu O O Cu Cu Cu Cu O O Cu Cu Cu Cu O O Cu Cu Cu Cu O O Cu Cu Cu Cu O O Cu Cu Cu Cu O O Cu Cu Cu Cu O O Cu Cu Cu Cu O O Cu Cu Cu Cu O O Cu Cu Cu Cu O O Cu Cu Cu Cu O O Cu Cu Cu Cu O O Cu Cu Cu Cu O O Cu Cu Cu Cu O O Cu Cu Cu Cu O O Cu Cu Cu Cu O O Cu Cu Cu Cu O O Cu Cu Cu Cu O O Cu Cu Cu Cu O O Cu Cu Cu Cu O O Cu Cu Cu Cu O O Cu Cu Cu Cu O O Cu Cu Cu Cu O O Cu Cu Cu Cu O O Cu", "substrate_atoms": 80, "positions_from_the_learned_potential_A": [[-11.07, -3.13, 7.51], [-8.99, -1.66, 7.13], [-4.3, 1.65, 7.14], [-7.75, -3.13, 8.99], [-1.09, 1.52, 9.14], [-12.2, -1.52, 9.14], [-9.97, 0.01, 9.0], [-4.42, 1.61, 10.95], [-8.87, -1.61, 10.95], [-2.23, 3.14, 11.05], [-5.55, 3.14, 12.9], [-3.33, 4.67, 12.92], [-9.96, -4.67, 12.92], [-0.0, 0.0, 14.78], [-8.84, -1.58, 14.81], [-4.45, 1.58, 14.81], [-2.22, 3.14, 14.84], [-9.92, -4.72, 16.7], [-3.37, 4.72, 16.7], [-5.55, 3.14, 16.72], [-6.64, -0.0, 18.65], [-4.47, 1.58, 18.68], [-8.82, -1.58, 18.68], [-3.32, 0.0, 20.53], [-3.35, 4.72, 20.56], [-1.1, 1.55, 20.56], [-5.55, 3.14, 20.59], [-8.86, -1.53, 22.45], [-4.43, 1.53, 22.45], [-6.64, -0.0, 22.47], [-3.34, 0.0, 24.38], [-1.12, 1.54, 24.34], [-12.12, -1.58, 24.35], [-10.98, -3.18, 26.25], [-4.38, 1.55, 26.36], [-8.93, -1.45, 26.5], [-4.45, 6.24, 26.17], [-3.4, 4.59, 28.02], [-1.04, 1.43, 28.08], [-3.25, -0.01, 28.22], [-4.42, -3.13, 7.51], [-2.35, -1.66, 7.13], [-10.95, 1.65, 7.14], [-5.55, 3.14, 8.99], [-7.74, 1.52, 9.14], [-5.56, -1.52, 9.14], [-3.32, 0.01, 9.0], [-6.62, -4.67, 10.95], [-6.67, 4.67, 10.95], [-4.42, -3.14, 11.05], [-7.74, -3.14, 12.9], [-5.53, -1.6, 12.92], [-7.76, 1.6, 12.92], [-6.65, 0.0, 14.78], [-6.65, 4.69, 14.81], [-6.64, -4.69, 14.81], [-8.87, 3.14, 14.84], [-7.72, 1.55, 16.7], [-5.57, -1.55, 16.7], [-7.74, -3.14, 16.72], [0.0, 0.0, 18.65], [-6.66, -4.69, 18.68], [-6.63, 4.69, 18.68], [-9.97, 0.0, 20.53], [-5.54, -1.55, 20.56], [-7.75, 1.55, 20.56], [-7.74, -3.14, 20.59], [-2.21, -1.53, 22.45], [-11.08, 1.53, 22.45], [-0.0, -0.0, 22.47], [-9.96, -0.0, 24.42], [-7.8, 1.56, 24.37], [-5.56, -1.51, 24.39], [-4.45, -3.08, 26.23], [-6.65, -4.69, 26.36], [-6.67, 4.69, 26.3], [-6.69, 0.07, 26.28], [-5.51, -1.46, 28.05], [-7.86, 1.65, 28.13], [-10.25, 0.14, 28.41], [-11.32, 0.06, 50.47], [-8.54, -4.61, 49.78], [-4.14, 4.72, 49.78], [-9.49, 0.05, 49.87], [-3.16, 3.19, 49.83], [-10.75, -3.08, 48.5], [-10.47, 0.05, 48.24], [-4.09, 4.77, 47.06], [-8.49, -4.66, 47.06], [-9.5, -3.08, 47.12], [-11.9, 0.06, 47.03], [-10.65, 0.05, 45.69], [-10.64, -3.08, 45.69], [-8.42, -4.65, 44.31], [-4.02, 4.76, 44.31], [-9.44, 0.05, 44.31], [-3.02, 3.19, 44.31], [-10.64, -3.08, 42.92], [-10.65, 0.05, 42.92], [-4.02, 4.75, 41.54], [-8.42, -4.65, 41.54], [-9.43, -3.08, 41.54], [-11.87, 0.05, 41.54], [-10.65, 0.05, 40.16], [-10.64, -3.08, 40.16], [-8.42, -4.65, 38.78], [-4.02, 4.76, 38.78], [-9.44, 0.05, 38.78], [-3.02, 3.19, 38.78], [-10.64, -3.08, 37.4], [-10.65, 0.05, 37.39], [-4.02, 4.75, 36.01], [-8.42, -4.65, 36.01], [-9.43, -3.08, 36.01], [-11.87, 0.05, 36.01], [-10.65, 0.05, 34.63], [-10.64, -3.08, 34.63], [-8.57, -4.68, 33.24], [-4.11, 4.82, 33.17], [-9.44, 0.02, 33.27], [-3.07, 3.28, 33.29], [-10.64, -3.08, 31.94], [-10.43, 0.13, 31.7], [-3.61, 4.88, 30.51], [-8.07, -4.5, 30.42], [-9.37, -3.16, 30.63], [-11.37, 0.32, 30.13], [-6.39, -2.72, 29.76], [-2.46, 0.06, 50.47], [-4.13, 1.66, 49.78], [-4.12, -1.56, 49.78], [-0.63, 0.05, 49.87], [-7.59, 3.19, 49.83], [-6.34, 3.19, 48.5], [-1.61, 0.05, 48.24], [-4.07, -1.5, 47.06], [-4.08, 1.61, 47.06], [-5.08, 3.19, 47.12], [-3.04, 0.06, 47.03], [-1.79, 0.05, 45.69], [-6.23, 3.19, 45.69], [-4.01, 1.62, 44.31], [-4.0, -1.51, 44.31], [-0.58, 0.05, 44.31], [-7.45, 3.19, 44.31], [-6.23, 3.19, 42.92], [-1.79, 0.05, 42.92], [-4.0, -1.52, 41.54], [-4.01, 1.62, 41.54], [-5.02, 3.19, 41.54], [-3.01, 0.05, 41.54], [-1.79, 0.05, 40.16], [-6.23, 3.19, 40.16], [-4.01, 1.62, 38.78], [-4.0, -1.51, 38.78], [-0.58, 0.05, 38.78], [-7.45, 3.19, 38.78], [-6.23, 3.19, 37.4], [-1.79, 0.05, 37.39], [-4.0, -1.52, 36.01], [-4.01, 1.62, 36.01], [-5.02, 3.19, 36.01], [-3.01, 0.05, 36.01], [-1.79, 0.05, 34.63], [-6.23, 3.19, 34.63], [-4.0, 1.68, 33.28], [-3.96, -1.5, 33.32], [-0.76, 0.05, 33.08], [-7.44, 3.18, 33.27], [-6.17, 3.31, 31.93], [-2.03, 0.08, 31.71], [-3.95, -1.59, 30.72], [-4.02, 1.76, 30.61], [-4.92, 3.39, 30.58], [-3.2, 0.09, 30.25], [-10.67, -2.87, 29.24], [-6.89, 0.06, 50.47], [-8.56, 1.66, 49.78], [-8.55, -1.56, 49.78], [-5.06, 0.05, 49.87], [-7.57, -3.08, 49.83], [-6.32, -3.08, 48.5], [-6.04, 0.05, 48.24], [-8.5, -1.5, 47.06], [-8.51, 1.61, 47.06], [-5.07, -3.08, 47.12], [-7.47, 0.06, 47.03], [-6.22, 0.05, 45.69], [-6.21, -3.08, 45.69], [-8.44, 1.62, 44.31], [-8.43, -1.51, 44.31], [-5.01, 0.05, 44.31], [-7.43, -3.08, 44.31], [-6.21, -3.08, 42.92], [-6.22, 0.05, 42.92], [-8.43, -1.52, 41.54], [-8.44, 1.62, 41.54], [-5.0, -3.08, 41.54], [-7.44, 0.05, 41.54], [-6.22, 0.05, 40.16], [-6.21, -3.08, 40.16], [-8.44, 1.62, 38.78], [-8.43, -1.51, 38.78], [-5.01, 0.05, 38.78], [-7.43, -3.08, 38.78], [-6.21, -3.08, 37.4], [-6.22, 0.05, 37.39], [-8.43, -1.52, 36.01], [-8.44, 1.62, 36.01], [-5.0, -3.08, 36.01], [-7.44, 0.05, 36.01], [-6.22, 0.05, 34.63], [-6.21, -3.08, 34.63], [-8.41, 1.58, 33.33], [-8.48, -1.56, 33.33], [-4.93, 0.08, 33.32], [-7.52, -3.16, 33.34], [-6.14, -3.25, 32.11], [-6.18, -0.06, 31.97], [-8.39, -1.62, 30.68], [-8.26, 1.47, 30.74], [-4.81, -3.23, 30.86], [-7.36, -0.15, 30.63], [-6.29, 2.73, 29.44]], "relaxed_positions_A": [[-11.07, -3.13, 7.51], [-8.99, -1.66, 7.13], [-4.3, 1.65, 7.14], [-7.75, -3.13, 8.99], [-1.09, 1.52, 9.14], [-12.2, -1.52, 9.14], [-9.97, 0.01, 9.0], [-4.42, 1.61, 10.95], [-8.87, -1.61, 10.95], [-2.23, 3.14, 11.05], [-5.55, 3.14, 12.9], [-3.33, 4.67, 12.92], [-9.96, -4.67, 12.92], [0.0, 0.0, 14.78], [-8.84, -1.58, 14.81], [-4.45, 1.58, 14.81], [-2.22, 3.14, 14.84], [-9.92, -4.72, 16.7], [-3.37, 4.72, 16.7], [-5.55, 3.14, 16.72], [-6.64, 0.0, 18.65], [-4.47, 1.58, 18.68], [-8.82, -1.58, 18.68], [-3.32, 0.0, 20.53], [-3.35, 4.72, 20.56], [-1.1, 1.55, 20.56], [-5.55, 3.14, 20.59], [-8.86, -1.53, 22.45], [-4.43, 1.53, 22.45], [-6.64, 0.0, 22.47], [-3.33, 0.0, 24.38], [-1.11, 1.53, 24.35], [-12.13, -1.57, 24.36], [-10.99, -3.18, 26.25], [-4.39, 1.55, 26.35], [-8.93, -1.44, 26.49], [-4.45, 6.23, 26.2], [-3.39, 4.6, 28.04], [-1.05, 1.44, 28.09], [-3.27, -0.01, 28.22], [-4.42, -3.13, 7.51], [-2.35, -1.66, 7.13], [-10.95, 1.65, 7.14], [-5.55, 3.14, 8.99], [-7.74, 1.52, 9.14], [-5.56, -1.52, 9.14], [-3.32, 0.01, 9.0], [-6.62, -4.67, 10.95], [-6.67, 4.67, 10.95], [-4.42, -3.14, 11.05], [-7.74, -3.14, 12.9], [-5.53, -1.6, 12.92], [-7.76, 1.6, 12.92], [-6.65, 0.0, 14.78], [-6.65, 4.69, 14.81], [-6.64, -4.69, 14.81], [-8.87, 3.14, 14.84], [-7.72, 1.55, 16.7], [-5.57, -1.55, 16.7], [-7.74, -3.14, 16.72], [0.0, 0.0, 18.65], [-6.66, -4.69, 18.68], [-6.63, 4.69, 18.68], [-9.97, 0.0, 20.53], [-5.54, -1.55, 20.56], [-7.75, 1.55, 20.56], [-7.74, -3.14, 20.59], [-2.21, -1.53, 22.45], [-11.08, 1.53, 22.45], [0.0, 0.0, 22.47], [-9.96, -0.0, 24.43], [-7.8, 1.57, 24.36], [-5.55, -1.51, 24.38], [-4.46, -3.09, 26.23], [-6.65, -4.7, 26.38], [-6.67, 4.69, 26.3], [-6.68, 0.07, 26.28], [-5.51, -1.47, 28.05], [-7.83, 1.67, 28.11], [-10.21, 0.14, 28.45], [-11.32, 0.06, 50.49], [-8.55, -4.61, 49.81], [-4.14, 4.72, 49.81], [-9.49, 0.05, 49.9], [-3.16, 3.19, 49.86], [-10.75, -3.08, 48.53], [-10.47, 0.05, 48.27], [-4.09, 4.77, 47.09], [-8.5, -4.66, 47.09], [-9.5, -3.08, 47.15], [-11.9, 0.06, 47.05], [-10.66, 0.05, 45.72], [-10.64, -3.08, 45.71], [-8.42, -4.65, 44.34], [-4.02, 4.76, 44.33], [-9.44, 0.05, 44.33], [-3.02, 3.19, 44.33], [-10.65, -3.08, 42.95], [-10.65, 0.05, 42.95], [-4.02, 4.75, 41.57], [-8.43, -4.65, 41.57], [-9.43, -3.08, 41.57], [-11.87, 0.05, 41.57], [-10.66, 0.05, 40.19], [-10.64, -3.08, 40.18], [-8.42, -4.65, 38.81], [-4.02, 4.76, 38.8], [-9.44, 0.05, 38.8], [-3.02, 3.19, 38.81], [-10.65, -3.08, 37.42], [-10.65, 0.05, 37.42], [-4.02, 4.75, 36.04], [-8.43, -4.65, 36.04], [-9.43, -3.08, 36.04], [-11.87, 0.05, 36.04], [-10.66, 0.05, 34.66], [-10.64, -3.08, 34.65], [-8.56, -4.7, 33.25], [-4.11, 4.83, 33.18], [-9.46, 0.01, 33.28], [-3.07, 3.28, 33.31], [-10.66, -3.05, 31.96], [-10.44, 0.13, 31.71], [-3.59, 4.88, 30.55], [-8.05, -4.49, 30.44], [-9.37, -3.16, 30.66], [-11.36, 0.35, 30.12], [-6.37, -2.73, 29.75], [-2.46, 0.06, 50.49], [-4.13, 1.66, 49.81], [-4.12, -1.56, 49.81], [-0.63, 0.05, 49.9], [-7.59, 3.19, 49.86], [-6.34, 3.19, 48.53], [-1.61, 0.05, 48.27], [-4.07, -1.5, 47.09], [-4.08, 1.61, 47.09], [-5.09, 3.19, 47.15], [-3.04, 0.06, 47.05], [-1.8, 0.05, 45.72], [-6.23, 3.19, 45.71], [-4.01, 1.62, 44.34], [-4.0, -1.51, 44.33], [-0.58, 0.05, 44.33], [-7.45, 3.19, 44.33], [-6.23, 3.19, 42.95], [-1.79, 0.05, 42.95], [-4.0, -1.52, 41.57], [-4.01, 1.62, 41.57], [-5.02, 3.19, 41.57], [-3.01, 0.05, 41.57], [-1.8, 0.05, 40.19], [-6.23, 3.19, 40.18], [-4.01, 1.62, 38.81], [-4.0, -1.51, 38.8], [-0.58, 0.05, 38.8], [-7.45, 3.19, 38.81], [-6.23, 3.19, 37.42], [-1.79, 0.05, 37.42], [-4.0, -1.52, 36.04], [-4.01, 1.62, 36.04], [-5.02, 3.19, 36.04], [-3.01, 0.05, 36.04], [-1.8, 0.05, 34.66], [-6.23, 3.19, 34.65], [-4.02, 1.68, 33.29], [-3.97, -1.5, 33.33], [-0.77, 0.05, 33.1], [-7.45, 3.18, 33.3], [-6.18, 3.3, 31.95], [-2.02, 0.06, 31.71], [-3.94, -1.58, 30.73], [-4.02, 1.76, 30.6], [-4.92, 3.39, 30.59], [-3.2, 0.09, 30.25], [-10.68, -2.86, 29.28], [-6.89, 0.06, 50.49], [-8.56, 1.66, 49.81], [-8.55, -1.56, 49.81], [-5.06, 0.05, 49.9], [-7.57, -3.08, 49.86], [-6.32, -3.08, 48.53], [-6.04, 0.05, 48.27], [-8.5, -1.5, 47.09], [-8.51, 1.61, 47.09], [-5.07, -3.08, 47.15], [-7.47, 0.06, 47.05], [-6.23, 0.05, 45.72], [-6.21, -3.08, 45.71], [-8.44, 1.62, 44.34], [-8.43, -1.51, 44.33], [-5.01, 0.05, 44.33], [-7.43, -3.08, 44.33], [-6.22, -3.08, 42.95], [-6.22, 0.05, 42.95], [-8.43, -1.52, 41.57], [-8.44, 1.62, 41.57], [-5.0, -3.08, 41.57], [-7.44, 0.05, 41.57], [-6.23, 0.05, 40.19], [-6.21, -3.08, 40.18], [-8.44, 1.62, 38.81], [-8.43, -1.51, 38.8], [-5.01, 0.05, 38.8], [-7.43, -3.08, 38.81], [-6.22, -3.08, 37.42], [-6.22, 0.05, 37.42], [-8.43, -1.52, 36.04], [-8.44, 1.62, 36.04], [-5.0, -3.08, 36.04], [-7.44, 0.05, 36.04], [-6.23, 0.05, 34.66], [-6.21, -3.08, 34.65], [-8.43, 1.58, 33.35], [-8.48, -1.57, 33.36], [-4.95, 0.08, 33.32], [-7.52, -3.17, 33.36], [-6.14, -3.24, 32.13], [-6.19, -0.07, 31.97], [-8.38, -1.62, 30.67], [-8.27, 1.46, 30.77], [-4.81, -3.23, 30.87], [-7.36, -0.15, 30.61], [-6.28, 2.71, 29.46]], "largest_force_eV_per_A": 0.04}, "notes_on_the_results": {"warnings": ["Cu₂O's bare levels, and so the dipole, are those of its partly filled plane, and may be far from a real surface's. So may the line-up, where the crystals hardly bond.", "Alone, the slab of Cu₂O has rearranged, moving an atom of Cu by 1.9 Å. Its bare levels are that slab's, and the work is measured against it."]}, "run_times": ["structure search with the learned potential PET-MAD and D3 (224 atoms): 355 s on 16 vCPUs (AMD EPYC).", "r²SCAN+rVV10 potentials and edges of a bulk crystal in our DFT code, 2 runs (6 to 20 atoms): 6 to 9 s each on 16 vCPUs (AMD EPYC).", "HSE06 band edges of a bulk crystal in our DFT code (20 atoms): 35 s on 60 vCPUs (AMD EPYC).", "HSE06 band edges of a bulk crystal in our DFT code (6 atoms): 9 s on 16 vCPUs (AMD EPYC).", "r²SCAN+rVV10 relaxation of a slab in our DFT code, 3 runs (80 to 224 atoms): 178 to 880 s each on 16 vCPUs (Intel Xeon).", "r²SCAN+rVV10 single point of a slab in our DFT code, 3 runs (80 to 224 atoms): 109 to 969 s each on 16 vCPUs (Intel Xeon)."]}